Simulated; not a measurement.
{"material": "Pm-3m YZn(100) on I4/mmm K₂HgO₂(001)", "family": "metals on semiconductors and insulators", "design": {"substrate": "K2HgO2", "film": "YZn", "fit": 1}, "method": "One abrupt interface between two stoichiometric slabs in vacuum, at 0 K, with the film strained to the substrate. Indices are on the axes of each space group's standard setting. Each crystal was relaxed beforehand in r²SCAN+rVV10 in VASP. The learned potential PET-MAD ranked its faces and endings, and with D3 chose the arrangement, and but for magnetic metals and some other magnets set the film's thinning and inner displacements and each slab's far face, which DFT holds as they are. r²SCAN+rVV10 in our DFT code (PAW, 480 eV, dipole correction) relaxed up to 6 Å on each side of the interface, and the same atoms of each slab alone, for up to three pairs of endings. The values are those of the pair with the highest work of separation less the cost of its two cuts, which is the potential's less what the bare slabs gain in DFT. Band edges are those of the unstrained bulk crystals in HSE06, plus any spin–orbit shift from r²SCAN in VASP, lined up by the atoms' potentials in each slab's middle, and followed to the interface along any field there.", "check_against_measurements": {"summary": "The barriers were compared with published measurements on 249 pairs, whatever face was measured and with a pair's two barriers related by its measured gap, and were 0.45 eV off for electrons and 0.53 for holes (root mean square), with the largest misses on wide gaps. Their differences between two substrates under one metal beat predicting none, though for electrons only narrowly without the gaps of over 5 eV, but those between two metals on one substrate didn't: they were 0.44 eV off against 0.38, though 70% of those measured at 0.2 eV or more had the right sign. The works were compared with those of 62 pairs, mostly from liquid drops on ceramics or glass and then raised by 28% (the median by which the solid metals' calculated surface energies exceed their liquids' measured surface tensions), and were 0.76 J/m² too high on average, most of all on nitrides, SiC and diamond, and their differences were worse than predicting none (1.04 against 0.54 J/m²). The dipole is unchecked. Where two metals' barriers were calculated to differ by 0.65 eV or more, the measured difference was typically a third of that, so a ranking of metals is the calculation's, and may not hold in real contacts. The 25 electron barriers that were calculated at 0.6 eV or less, with 1.5 eV or more for holes, were 0.5 eV too low on average. About a fifth of the library was added after this comparison: most of its magnets, ordered alloys and semimetals, every crystal of over 24 atoms, and those with Pr, Nd or a noble gas. Eleven electron barriers with those metals, seven of them Cr's, were then 0.77 eV off, or 0.43 without Cr on BN, which was 2.2 eV too low. Three more were stopped unfinished.", "properties": {"electron barrier": {"bar": "missed, with an error in a change of substrate of 0.63 eV, against a bar of 0.40 and 1.31 for predicting no change", "least_change_taken_as_resolved": "0.65 eV"}, "hole barrier": {"bar": "missed, with an error in a change of substrate of 0.80 eV, against a bar of 0.40 and 1.71 for predicting no change", "least_change_taken_as_resolved": "0.8 eV"}}, "failed": {"a barrier's change between two metals on one substrate": "an error of 0.44 eV, against a bar of 0.40 and 0.38 for predicting no change", "work of separation": "an error in a change of 1.04 J/m², against a bar of 0.45 and 0.54 for predicting no change"}}, "known_limit": "Against measurements of liquid metals on crystals with a gap, this method's works of separation did worse than predicting no change. They are those of ideal, clean faces, and can be many times the measured ones, above all on diamond, SiC and nitrides. Our DFT code often warns that a k-mesh, which is shifted off Γ, lacks the crystal's symmetry. For 107 bulk crystals with that warning, the HSE06 gaps were within 0.1 eV of VASP's. Its effect on the slabs is untested.", "warnings": ["Nothing tests how far the two crystals would react in time, or whether this interface could be grown. Other faces, endings or oxygen contents can give very different values."], "caution": "Some of these results are doubtful; see the notes after them.", "substrate": {"formula": "K2HgO2", "space_group": "I4/mmm", "lattice_lengths_A": [3.856, 3.856, 13.988], "face": "(001)", "cells_in_the_ending": 1, "outer_planes_before_relaxing": "K, O at 0.4 Å, Hg at 2.4 Å", "on_the_relaxed_bare_face": "each element's outermost atom lies at a depth of 0.0 Å for K, 0.4 Å for O and 2.4 Å for Hg", "hse06_gap_eV": 3.29, "r2scan_rvv10_gap_without_spin_orbit_coupling_eV": 2.36, "spin_orbit_coupling_included": true, "bare_ionisation_energy_eV": 3.84, "bare_electron_affinity_eV": 0.56}, "film": {"formula": "YZn", "space_group": "Pm-3m", "lattice_lengths_A": [3.553, 3.553, 3.553], "face": "(100)", "cells_in_the_ending": 1, "outer_planes_before_relaxing": "Y, Zn at 1.8 Å", "on_the_relaxed_bare_face": "each element's outermost atom lies at a depth of 0.0 Å for Y and 1.7 Å for Zn", "note": "The lattice lengths are the unstrained crystal's, and the bare levels the strained film's.", "bare_work_function_eV": 3.28}, "fit": "5 cells of YZn(100) on 4 of K₂HgO₂(001), with [02-1] along [010], in 59.5 Å² and 100 atoms; the film is strained by −2.9% and −2.9% in the plane and +3.0% along its normal", "values": {"electron_barrier_eV": 0.89, "hole_barrier_eV": 2.4, "work_of_separation_J_per_m2": 2.21, "shortest_distance_across_A": 2.12, "interface_dipole_eV": 1.84}, "standard_errors": {}, "definitions": {"electron_barrier_eV": "The substrate's conduction edge less the Fermi level.", "hole_barrier_eV": "The Fermi level less the substrate's valence edge.", "work_of_separation_J_per_m2": "The energy to part the interface into two relaxed slabs, with the film still strained.", "shortest_distance_across_A": "The shortest distance between an atom of the substrate and one of the film.", "interface_dipole_eV": "How far joining raises the film's levels against the substrate's, from where a common vacuum level puts them."}, "search": ["the learned potential PET-MAD, with D3's dispersion, relaxed 32 placings of 2 pairs of endings, and has a work of separation of 2.16 J/m² for this one", "K₂HgO₂ ends, before relaxing and in one cell of its face, in K, O at 0.4 Å, Hg at 2.4 Å", "YZn ends, before relaxing and in one cell of its face, in Y, Zn at 1.8 Å"], "other_endings": [], "bonding": "shortest distance across 2.12 Å (Y–O, the film's atom first); contacts within 1.17 times their covalent radii and 0.7 Å of both atoms' shortest: Y–O 10.1 per nm² at 2.12–2.19 Å", "structure": {"cell_A": [[7.712, 0.0, 0.0], [0.0, 7.712, 0.0], [0.0, 0.0, 48.0]], "symbols": "K O Hg O K K O Hg O K K O Hg O K K O Hg O K K O Hg O K K O Hg O K K O Hg O K K O Hg O K K O Hg O K K O Hg O K K O Hg O K K O Hg O K Zn Y Zn Y Zn Y Zn Y Zn Y Zn Y Zn Y Zn Y Zn Y Zn Y Zn Y Zn Y Zn Y Zn Y Zn Y Zn Y Zn Y Zn Y Zn Y Zn Y", "substrate_atoms": 60, "positions_from_the_learned_potential_A": [[1.93, 1.93, 6.92], [3.86, 3.86, 7.34], [0.0, 0.0, 9.31], [7.71, 7.71, 11.28], [1.93, 1.93, 11.67], [0.0, 0.0, 13.91], [1.93, 1.93, 14.3], [1.93, 1.93, 16.29], [1.93, 1.93, 18.27], [0.0, 0.0, 18.66], [1.93, 1.93, 20.9], [3.93, 3.82, 21.15], [7.46, 7.68, 23.73], [7.26, 7.55, 25.82], [2.46, 2.07, 25.65], [1.93, 5.79, 6.92], [3.86, 0.0, 7.34], [0.0, 3.86, 9.31], [7.71, 3.86, 11.28], [1.93, 5.78, 11.67], [0.0, 3.86, 13.91], [1.93, 5.78, 14.3], [1.93, 5.78, 16.29], [1.93, 5.78, 18.27], [0.0, 3.86, 18.66], [1.93, 5.78, 20.9], [3.82, 7.66, 21.16], [0.31, 3.86, 23.71], [0.35, 3.86, 25.82], [1.97, 6.12, 25.39], [5.79, 1.93, 6.92], [0.01, 3.86, 7.34], [3.86, 0.0, 9.31], [3.85, 7.71, 11.28], [5.78, 1.93, 11.67], [3.86, 0.0, 13.91], [5.78, 1.93, 14.3], [5.78, 1.93, 16.29], [5.78, 1.93, 18.27], [3.86, 0.0, 18.66], [5.78, 1.93, 20.9], [0.06, 3.86, 21.78], [3.94, 0.22, 23.25], [3.47, 7.12, 27.21], [5.77, 2.17, 25.35], [5.79, 5.79, 6.92], [0.01, 0.0, 7.34], [3.86, 3.86, 9.31], [3.85, 3.86, 11.28], [5.78, 5.78, 11.67], [3.86, 3.86, 13.91], [5.78, 5.78, 14.3], [5.78, 5.78, 16.29], [5.78, 5.78, 18.27], [3.86, 3.86, 18.66], [5.78, 5.78, 20.9], [7.69, 0.02, 21.81], [3.55, 3.89, 23.21], [4.61, 3.73, 27.16], [5.43, 5.59, 25.31], [1.5, 6.29, 41.08], [2.27, 0.89, 39.38], [1.5, 6.29, 37.54], [2.27, 0.89, 35.72], [1.5, 6.29, 33.89], [2.33, 0.86, 32.07], [1.24, 6.0, 29.98], [2.51, 0.57, 28.69], [3.04, 3.2, 41.08], [3.81, 5.52, 39.38], [3.04, 3.21, 37.54], [3.81, 5.52, 35.72], [3.04, 3.21, 33.89], [3.78, 5.47, 31.95], [2.6, 3.24, 30.12], [3.87, 5.38, 28.35], [6.13, 4.75, 41.08], [6.9, 7.06, 39.38], [6.13, 4.75, 37.54], [6.9, 7.06, 35.72], [6.13, 4.75, 33.89], [6.99, 7.12, 32.1], [6.32, 5.06, 30.09], [7.03, 7.4, 27.97], [7.67, 1.66, 41.08], [0.73, 3.97, 39.38], [7.67, 1.67, 37.54], [0.73, 3.98, 35.72], [7.67, 1.66, 33.89], [0.64, 3.95, 32.11], [0.05, 1.7, 30.11], [0.44, 3.84, 27.98], [4.58, 0.12, 41.08], [5.35, 2.43, 39.38], [4.59, 0.12, 37.54], [5.35, 2.44, 35.72], [4.58, 0.12, 33.89], [5.32, 2.47, 32.11], [4.84, 7.69, 30.32], [5.16, 2.58, 28.83]], "relaxed_positions_A": [[1.93, 1.93, 6.92], [3.86, 3.86, 7.34], [0.0, 0.0, 9.31], [7.71, 7.71, 11.28], [1.93, 1.93, 11.67], [0.0, 0.0, 13.91], [1.93, 1.93, 14.3], [1.93, 1.93, 16.29], [1.93, 1.93, 18.27], [0.0, 0.0, 18.66], [1.93, 1.93, 20.9], [3.94, 3.82, 21.12], [7.43, 7.65, 23.73], [7.28, 7.52, 25.81], [2.54, 2.13, 25.67], [1.93, 5.79, 6.92], [3.86, 0.0, 7.34], [0.0, 3.86, 9.31], [7.71, 3.86, 11.28], [1.93, 5.78, 11.67], [0.0, 3.86, 13.91], [1.93, 5.78, 14.3], [1.93, 5.78, 16.29], [1.93, 5.78, 18.27], [0.0, 3.86, 18.66], [1.93, 5.78, 20.9], [3.81, 7.67, 21.13], [0.31, 3.86, 23.7], [0.33, 3.85, 25.79], [1.96, 6.14, 25.38], [5.79, 1.93, 6.92], [0.01, 3.86, 7.34], [3.86, 0.0, 9.31], [3.85, 7.71, 11.28], [5.78, 1.93, 11.67], [3.86, 0.0, 13.91], [5.78, 1.93, 14.3], [5.78, 1.93, 16.29], [5.78, 1.93, 18.27], [3.86, 0.0, 18.66], [5.78, 1.93, 20.9], [0.08, 3.86, 21.75], [4.01, 0.19, 23.22], [3.54, 7.12, 27.14], [5.82, 2.12, 25.39], [5.79, 5.79, 6.92], [0.01, 0.0, 7.34], [3.86, 3.86, 9.31], [3.85, 3.86, 11.28], [5.78, 5.78, 11.67], [3.86, 3.86, 13.91], [5.78, 5.78, 14.3], [5.78, 5.78, 16.29], [5.78, 5.78, 18.27], [3.86, 3.86, 18.66], [5.78, 5.78, 20.9], [7.67, 0.01, 21.8], [3.52, 3.95, 23.17], [4.57, 3.66, 27.07], [5.45, 5.56, 25.34], [1.5, 6.29, 41.07], [2.26, 0.89, 39.36], [1.5, 6.29, 37.53], [2.27, 0.89, 35.7], [1.49, 6.29, 33.88], [2.32, 0.85, 32.03], [1.2, 6.0, 29.95], [2.55, 0.55, 28.64], [3.04, 3.2, 41.07], [3.81, 5.51, 39.36], [3.04, 3.21, 37.53], [3.81, 5.52, 35.7], [3.04, 3.21, 33.88], [3.77, 5.47, 31.94], [2.55, 3.24, 30.07], [3.83, 5.34, 28.27], [6.12, 4.75, 41.07], [6.89, 7.06, 39.36], [6.12, 4.75, 37.53], [6.89, 7.06, 35.7], [6.12, 4.75, 33.88], [7.0, 7.11, 32.12], [6.29, 5.11, 30.04], [7.0, 7.4, 27.97], [7.66, 1.66, 41.07], [0.72, 3.97, 39.36], [7.67, 1.66, 37.53], [0.72, 3.98, 35.7], [7.66, 1.66, 33.88], [0.62, 3.97, 32.12], [0.04, 1.69, 30.12], [0.4, 3.84, 27.95], [4.58, 0.12, 41.07], [5.35, 2.43, 39.36], [4.58, 0.12, 37.53], [5.35, 2.43, 35.7], [4.58, 0.12, 33.88], [5.32, 2.46, 32.11], [4.85, 7.69, 30.3], [5.11, 2.62, 28.84]], "largest_force_eV_per_A": 0.016}, "notes_on_the_results": {"warnings": ["The joined cell has rearranged, moving an atom of O in K₂HgO₂ by 2.0 Å, and another search could end elsewhere.", "The crystals have begun to react or mix, and the values include that. These atoms have lost at least half of their shortest bonds to their own crystal, and are bonded to the other: 2 O of K₂HgO₂ (from Hg to Y)."]}, "run_times": ["structure search with the learned potential PET-MAD and D3 (100 atoms): 182 s on 16 vCPUs (AMD EPYC).", "r²SCAN+rVV10 potentials and edges of a bulk crystal in our DFT code (5 atoms): 7 s on 16 vCPUs (AMD EPYC).", "HSE06 band edges of a bulk crystal in our DFT code (5 atoms): 10 s on 16 vCPUs (AMD EPYC).", "r²SCAN+rVV10 relaxation of a slab in our DFT code, 2 runs (60 to 100 atoms): 22 to 109 s each on 16 vCPUs (AMD EPYC).", "r²SCAN+rVV10 single point of a slab in our DFT code, 2 runs (60 to 100 atoms): 37 to 150 s each on 16 vCPUs (AMD EPYC, Intel Xeon).", "r²SCAN+rVV10 relaxation of a slab in our DFT code (40 atoms): 55 s on 16 vCPUs (AMD EPYC).", "r²SCAN+rVV10 single point of a slab in our DFT code (40 atoms): 83 s on 16 vCPUs (AMD EPYC)."]}